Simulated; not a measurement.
{"formula": "SiSe2", "space_group": "P2_1/c", "property": "Bader charges", "method": {"name": "r²SCAN+rVV10, with Bader's analysis of the density", "program": "our DFT code", "known_error": "In our tests on over 100 crystals, our DFT code's and VASP's mean charges of an element differed by 0.01 e in the median, and by about 0.3 e at most, in perchlorates, where our DFT code's match a calculation with all the electrons."}, "notes": ["A Bader charge is not an oxidation state: in a salt it's usually smaller, and in an alloy it also counts how the atoms share the space.", "Our own script averages the atoms' charges, and gives any maximum of the density on a bond between two like atoms of a non-metal or metalloid to those atoms.", "The remaining notes are on the crystal's structure and ground state.", "A crystal with this formula and space group has been made, but this one began from another, predicted structure, and needn't have the same arrangement of atoms.", "The gap in r²SCAN+rVV10 is typically 20 to 30% too narrow, by our tests."], "values": {"mean_charges_e": {"Si": 2.22, "Se": -1.11}, "mean_basin_volumes_Å3": {"Si": 8.5, "Se": 35.6}}, "structure": {"cell": {"a": 6.453, "b": 8.231, "c": 6.161, "beta": 102.83}, "sites": [["Si", "4e", 0.1232, 0.1351, 0.1182], ["Se", "4e", 0.236, 0.6093, 0.509], ["Se", "4e", 0.2567, 0.1354, 0.4944]], "relaxed_in": "r²SCAN+rVV10", "starting_structure": "a guess, made by putting other elements into another crystal's structure, and relaxing or resizing it with learned potentials"}, "ground_state": {"method": "r²SCAN+rVV10", "program": "our DFT code", "energy_above_hull_meV_per_atom": 0, "magnetic_order": "none"}, "run_times": {"this_property": ["Our DFT code, r²SCAN+rVV10 single point with Bader charges (12 atoms, 126 k-points): 12 s on 16 vCPUs (AMD EPYC)."]}}